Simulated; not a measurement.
{"property": "local vibrational modes of a defect", "host": "bixbyite Y₂O₃", "formula": "Y2O3", "defect": "N on a site of O paired with Si on a site of Y", "symbol": "N_O–Si_Y", "charge": "+1", "space_group_of_the_host": "Ia-3", "series": ["Local modes of Si on a site of Y paired with another defect, in bixbyite Y₂O₃", "Local modes of N_O–Si_Y in bixbyite Y₂O₃, by charge", "Local modes of N_O–Si_Y(+1) across hosts"], "method": "Every value is calculated by DFT, and not measured, in the plane-wave PAW program VASP 6.6.1, and is in the meta-GGA r²SCAN unless it's under another method's name. The cell has 80 sites, on the lattice of r²SCAN in our DFT code, with one mean-value k-point, a cutoff of 500 eV and the PAW files N_GW_new, O_GW_new, Si and Y_sv. Its charge has a uniform background, and its forces no correction for that. Each run began with a rough one in PBEsol, from neutral atoms, whose mismatch in charge can set off a BRMIX warning there. The form and spin that it starts from were the lowest at this charge in HSE06, in a search of many sites, shapes and spins in our DFT code, on an earlier build, in which this charge is stable for some Fermi levels. That leaves out states whose carrier spreads into the host's bands. Such a search misses a lower form in about 4% of cases. r²SCAN relaxed that start, and moved each light atom (Si#1 and N#2) by ±0.02 Å along three axes. The other force constants began as the perfect supercell's in r²SCAN, with guessed springs for new bonds. Those that a local mode needs were then calculated, by further moves along it, until at least 95% of it lay along calculated moves. That analysis is by our own code. To compare methods, the screened hybrid HSE06 and the GGAs PBEsol and RPBE were each set to relax the defect in that cell, and to move it there along the highest of those modes, up to three (only the highest of a degenerate set), allowing for a small change in their shape. All keep that one lattice. Each method's own would change its values. There is no dispersion term, spin–orbit coupling, temperature or zero-point expansion of the lattice.", "lab_check": "For modes of heavier atoms, r²SCAN passed a check against 45 measured lines in semiconductors, with none in an oxide. It found no mode for one. Its harmonic values of the rest were 2.0% off on average and 9% at worst, and its changes between defects in one host were 8% off, with the right sign in 269 of the 270 that were over 3%. HSE06 was about 2% off, and PBEsol and RPBE 3 to 4% too low. Over both H and heavier atoms, 45 isotope shifts were 4.6% off. Most of the measured lines were read in abstracts, reviews and tables, and no mode in a gap of the host's bands was among them.", "known_error": "In 95 defects in oxides, nitrides and other crystals with wide gaps, a cell of about twice this size changed local modes by 0.5% on average and 2.6% at most, but for one that relaxed otherwise. A 2×2×2 k-mesh changed those of about 120 defects by 0.2% on average and 3% at most. Harder PAW files at 950 eV changed 115 defects' modes by 0.5% on average and 7% at most. Moving every atom changed three defects' by at most 0.2%. A mode near a band's edge can count as local in one cell and not in another, and one can be missed if it's weakly localised, above all in a gap, or if it lies mostly on a displaced neighbour. Under 1,000 cm⁻¹ HSE06's values, which come from its forces, are now and then rough. ", "definitions": "A local mode here lies outside the perfect crystal's phonon bands (over 1% above their top, or in a gap and 2.5% clear of them), and has at least 30% of its kinetic energy on the light atoms and their neighbours. The defect's other atoms may have modes of their own, which are given apart, and only where they were calculated and lie over 2% above the bands. The point group is that of the atoms within about 3 Å of the defect, to 0.05 Å. Modes that it makes degenerate are given as one, at their mean, since the cell's shape and its k-points can split them, and can lower the point group too. Wavenumbers are harmonic unless they're called anharmonic, and are for each element's commonest isotope. Whether a mode shows in infrared absorption or Raman scattering isn't calculated. A light atom's force constants and own wavenumbers are with every other atom held, along its three principal axes, and aren't lines of a spectrum. Its quartiles are those of the wavenumbers among which its kinetic energy along that axis is shared once all atoms move. Inside the host's bands these are rough, since they rest mostly on the perfect crystal's force constants, and are no sharp lines. A small v is a vacancy.", "notes": ["In its shape's description a list of an atom's neighbours stops at twelve, so more can lie within its range of lengths."], "structure_in_r²SCAN": {"shape": "One Si lies 0.42 Å from a 6-fold site of Y, with 3 O at 1.69 Å and 1 N at 1.78 Å. One N lies 0.75 Å from a 4-fold site of O, with 1 Si at 1.78 Å, 3 Y at 2.60 to 2.69 Å and 8 O at 2.69 to 3.25 Å. Those two atoms are 1.78 Å apart.", "point_group": "C1", "atoms_Å": {"Si#1": "0.000 0.000 0.000", "N#2": "-0.817 1.077 1.155", "O#3": "1.049 0.892 -0.975", "O#4": "1.008 -0.900 1.014", "O#5": "-0.846 -1.032 -1.038", "Y#6": "-0.015 3.030 2.681", "Y#7": "-2.740 2.697 0.347", "Y#8": "-2.726 -0.044 2.677", "O#9": "-1.792 1.736 -1.343", "O#10": "-1.891 -1.740 1.617", "O#11": "-1.333 4.236 1.213", "O#12": "1.062 1.423 3.765", "O#13": "-4.070 1.084 1.226", "O#14": "-1.340 -0.974 4.242"}, "largest_force_left_eV/Å": 0.004}, "electrons_in_r²SCAN": {"net_spin_μB": 1, "moments_in_the_atoms'_spheres_μB": {"N#2": 0.59, "O#9": 0.08}, "least_gap_within_one_spin_at_the_k_point_eV": 1.67, "energies_of_other_net_spins_above_it_unrelaxed_eV": {"3 μB": 4.2}}, "top_of_the_host's_phonon_bands_in_r²SCAN": "619 cm⁻¹, from the force constants of a perfect cell of 160 sites. Those lack the long-range field of the longest longitudinal optical waves, which may lie higher, or in a gap. Without that field a gap among the optical bands can also close, and a mode in it then isn't listed.", "local_modes": [{"r²SCAN_wavenumber_cm⁻¹": 780, "degeneracy": 1, "lies": "26% above the host's phonon bands", "motion": "It's shared by Si#1 and N#2.", "shares_of_its_kinetic_energy": {"Si#1": 0.42, "O#3": 0.18, "O#4": 0.17, "N#2": 0.09, "O#5": 0.07}, "moves_for_a_longest_of_1": {"Si#1": "-0.02 -0.11 0.99", "N#2": "0.33 -0.40 -0.42", "O#3": "0.51 0.43 -0.55", "O#4": "-0.47 0.47 -0.53", "O#5": "-0.25 -0.31 -0.37", "O#9": "0.08 -0.06 -0.14", "O#10": "-0.08 -0.05 -0.12", "O#12": "0.00 0.01 0.06", "O#13": "-0.05 -0.01 -0.03", "O#14": "0.00 0.01 0.08"}, "changes_of_bonds_with_those_moves": {"Si#1–O#3": 1.5, "Si#1–O#4": -1.5, "Si#1–O#5": 1.08, "Si#1–N#2": -1.25, "N#2–Y#6": 0.44, "N#2–Y#7": 0.35, "N#2–Y#8": 0.29, "N#2–O#4": -1.18, "N#2–O#3": 0.17, "N#2–O#10": -0.13, "N#2–O#11": 0.5, "N#2–O#12": 0.24, "N#2–O#13": 0.39}, "direction_of_Si#1's_move": "6° from a ⟨100⟩ direction", "isotopes_in_r²SCAN": [{"change": "³⁰Si in place of ²⁸Si at Si#1", "wavenumber_cm⁻¹": 769, "shift_cm⁻¹": -10.7}, {"change": "¹⁵N in place of ¹⁴N at N#2", "wavenumber_cm⁻¹": 778, "shift_cm⁻¹": -1.8}], "by_method_cm⁻¹": {"r²SCAN": 780, "HSE06": 788, "PBEsol": 745, "RPBE": 752}, "methods'_range_as_%_of_their_mean": 5.7}, {"r²SCAN_wavenumber_cm⁻¹": 771, "degeneracy": 1, "lies": "25% above the host's phonon bands", "shares_of_its_kinetic_energy": {"O#3": 0.41, "Si#1": 0.33, "O#4": 0.14, "O#5": 0.05}, "moves_for_a_longest_of_1": {"Si#1": "-0.58 -0.33 -0.08", "N#2": "-0.06 0.16 0.14", "O#3": "0.63 0.53 -0.57", "O#4": "0.37 -0.29 0.34", "O#5": "0.19 0.22 0.19", "O#9": "0.03 0.07 -0.03", "O#10": "0.03 0.01 0.11"}, "changes_of_bonds_with_those_moves": {"Si#1–O#3": 1.49, "Si#1–O#4": 0.79, "Si#1–O#5": -0.89, "Si#1–N#2": 0.2, "N#2–Y#6": -0.18, "N#2–Y#7": -0.1, "N#2–O#4": 0.61, "N#2–O#3": 0.96, "N#2–O#10": 0.1, "N#2–O#11": -0.17}, "direction_of_Si#1's_move": "16° from a ⟨110⟩ direction", "isotopes_in_r²SCAN": [{"change": "³⁰Si in place of ²⁸Si at Si#1", "wavenumber_cm⁻¹": 763, "shift_cm⁻¹": -7.8}, {"change": "¹⁸O in place of ¹⁶O at O#3", "wavenumber_cm⁻¹": 750, "shift_cm⁻¹": -21.4}], "by_method_cm⁻¹": {"r²SCAN": 771, "HSE06": 780, "PBEsol": 728, "RPBE": 741}, "methods'_range_as_%_of_their_mean": 6.8}, {"r²SCAN_wavenumber_cm⁻¹": 757, "degeneracy": 1, "lies": "22% above the host's phonon bands", "motion": "It's shared by Si#1 and N#2.", "shares_of_its_kinetic_energy": {"Si#1": 0.38, "O#4": 0.31, "N#2": 0.13, "O#5": 0.12}, "moves_for_a_longest_of_1": {"Si#1": "-0.28 0.78 0.15", "N#2": "0.33 -0.45 -0.42", "O#3": "0.02 -0.07 -0.01", "O#4": "0.59 -0.62 0.52", "O#5": "-0.27 -0.44 -0.36", "O#9": "-0.04 -0.04 -0.11", "O#10": "0.04 -0.09 -0.06", "O#11": "0.02 0.10 -0.01", "O#12": "0.07 -0.09 0.03", "O#13": "-0.09 -0.04 -0.01", "O#14": "0.04 -0.04 0.02"}, "changes_of_bonds_with_those_moves": {"Si#1–O#3": -0.17, "Si#1–O#4": 1.48, "Si#1–O#5": 1.05, "Si#1–N#2": -1.39, "N#2–Y#6": 0.47, "N#2–Y#7": 0.37, "N#2–Y#8": 0.27, "N#2–O#4": 0.25, "N#2–O#3": -0.53, "N#2–O#10": -0.18, "N#2–O#11": 0.6, "N#2–O#12": 0.25, "N#2–O#13": 0.43}, "direction_of_Si#1's_move": "22° from a ⟨100⟩ direction", "isotopes_in_r²SCAN": [{"change": "³⁰Si in place of ²⁸Si at Si#1", "wavenumber_cm⁻¹": 747, "shift_cm⁻¹": -9.6}, {"change": "¹⁵N in place of ¹⁴N at N#2", "wavenumber_cm⁻¹": 754, "shift_cm⁻¹": -3.0}, {"change": "¹⁸O in place of ¹⁶O at O#4", "wavenumber_cm⁻¹": 738, "shift_cm⁻¹": -18.5}], "by_method_cm⁻¹": {"r²SCAN": 757, "HSE06": 764, "PBEsol": 719, "RPBE": 730}, "methods'_range_as_%_of_their_mean": 6.1}, {"r²SCAN_wavenumber_cm⁻¹": 710, "degeneracy": 1, "lies": "15% above the host's phonon bands", "shares_of_its_kinetic_energy": {"N#2": 0.38, "O#5": 0.34, "Si#1": 0.11, "O#3": 0.08, "O#4": 0.04}, "moves_for_a_longest_of_1": {"Si#1": "0.38 -0.01 0.00", "N#2": "-0.53 0.60 0.60", "O#3": "0.22 0.24 -0.27", "O#4": "0.12 -0.19 0.21", "O#5": "-0.51 -0.53 -0.47", "O#9": "-0.08 0.01 0.01", "O#10": "-0.09 -0.04 -0.07", "O#12": "-0.03 0.05 0.01", "O#13": "0.05 0.02 0.01"}, "changes_of_bonds_with_those_moves": {"Si#1–O#3": 0.19, "Si#1–O#5": 1.05, "Si#1–N#2": 1.18, "N#2–Y#6": -0.64, "N#2–Y#7": -0.57, "N#2–Y#8": -0.47, "N#2–O#4": 1.04, "N#2–O#9": 0.23, "N#2–O#3": 1.17, "N#2–O#5": 1.56, "N#2–O#10": 0.33, "N#2–O#11": -0.71, "N#2–O#12": -0.25, "N#2–O#13": -0.59}, "direction_of_N#2's_move": "3° from a ⟨111⟩ direction", "isotopes_in_r²SCAN": [{"change": "³⁰Si in place of ²⁸Si at Si#1", "wavenumber_cm⁻¹": 707, "shift_cm⁻¹": -3.0}, {"change": "¹⁵N in place of ¹⁴N at N#2", "wavenumber_cm⁻¹": 700, "shift_cm⁻¹": -9.9}, {"change": "¹⁸O in place of ¹⁶O at O#5", "wavenumber_cm⁻¹": 695, "shift_cm⁻¹": -15.2}]}, {"r²SCAN_wavenumber_cm⁻¹": 630, "degeneracy": 1, "lies": "2% above the host's phonon bands, but so near them that the longest longitudinal optical waves, which the cell lacks, may reach it", "motion": "It's mostly a motion of other atoms, with under a tenth of its kinetic energy on Si#1 and N#2.", "shares_of_its_kinetic_energy": {"O#10": 0.58, "O#14": 0.07}, "moves_for_a_longest_of_1": {"Si#1": "-0.06 -0.05 -0.09", "N#2": "0.00 0.09 -0.02", "O#3": "-0.04 -0.03 0.02", "O#4": "0.09 -0.04 -0.04", "O#5": "0.05 0.08 0.15", "O#9": "0.04 -0.03 -0.08", "O#10": "-0.36 -0.38 -0.85", "O#11": "0.02 0.03 -0.04", "O#13": "-0.08 0.01 -0.12", "O#14": "0.16 0.12 0.27"}, "changes_of_bonds_with_those_moves": {"Si#1–O#4": 0.12, "Si#1–O#5": -0.28, "Si#1–N#2": 0.11, "N#2–O#4": 0.16, "N#2–O#5": -0.11, "N#2–O#10": 0.44}, "isotopes_in_r²SCAN": [{"change": "¹⁸O in place of ¹⁶O at O#10", "no_value": "It then mixes with other modes, or no longer counts as local."}]}], "light_atoms_in_r²SCAN": [{"atom": "Si#1", "neighbours_Å": {"O#3": 1.687, "O#4": 1.689, "O#5": 1.691, "N#2": 1.778}, "principal_axes": [{"axis": "0.15 0.45 0.88", "force_constant_eV/Å²": 35.0, "own_wavenumber_cm⁻¹": 583, "quartiles_cm⁻¹": [230, 520, 780]}, {"axis": "0.66 0.62 -0.43", "force_constant_eV/Å²": 32.0, "own_wavenumber_cm⁻¹": 558, "quartiles_cm⁻¹": [240, 470, 770]}, {"axis": "0.74 -0.64 0.20", "force_constant_eV/Å²": 29.1, "own_wavenumber_cm⁻¹": 532, "quartiles_cm⁻¹": [220, 470, 760]}]}, {"atom": "N#2", "neighbours_Å": {"Si#1": 1.778, "Y#6": 2.604, "Y#7": 2.641, "Y#8": 2.687, "O#4": 2.694, "O#9": 2.761, "O#3": 2.838, "O#5": 3.043, "O#10": 3.05, "O#11": 3.201, "O#12": 3.235, "O#13": 3.254}, "principal_axes": [{"axis": "-0.49 0.63 0.60", "force_constant_eV/Å²": 20.3, "own_wavenumber_cm⁻¹": 628, "quartiles_cm⁻¹": [470, 710, 710]}, {"axis": "0.13 -0.63 0.77", "force_constant_eV/Å²": 5.85, "own_wavenumber_cm⁻¹": 337, "quartiles_cm⁻¹": [250, 320, 390]}, {"axis": "0.86 0.46 0.23", "force_constant_eV/Å²": 4.81, "own_wavenumber_cm⁻¹": 306, "quartiles_cm⁻¹": [220, 240, 350]}]}], "bonds_by_method_Å": {"mean from Si#1 to O#3, O#4 and O#5": {"r²SCAN": 1.689, "HSE06": 1.685, "PBEsol": 1.708, "RPBE": 1.706}, "N#2–Si#1": {"r²SCAN": 1.778, "HSE06": 1.782, "PBEsol": 1.782, "RPBE": 1.783}}, "host_crystal": {"primitive_cell_Å": ["5.3045 5.3045 5.3045", "5.3045 -5.3045 -5.3045", "-5.3045 5.3045 -5.3045"], "supercell_matrices": {"80 sites": [[1, 0, 1], [0, 1, 1], [-1, -1, 0]]}}, "run_times": ["r²SCAN relaxation, force constants and local modes, in VASP, in the small cell (80 atoms): 6,571 s on 32 vCPUs (Intel Xeon).", "HSE06 relaxation and displacements, in VASP, in the small cell (80 atoms): 10,739 s on 32 vCPUs (AMD EPYC).", "PBEsol relaxation and displacements, in VASP, in the small cell (80 atoms): 2,026 s on 16 vCPUs (Intel Xeon).", "RPBE relaxation and displacements, in VASP, in the small cell (80 atoms): 1,543 s on 16 vCPUs (Intel Xeon).", "r²SCAN single point at another spin, in VASP, in the small cell (80 atoms): 294 s on 16 vCPUs (AMD EPYC)."]}